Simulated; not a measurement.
{"formula": "Pt2VSe3", "space_group": "P2_1/m", "property": "Bader charges", "method": {"name": "r²SCAN+rVV10, with Bader's analysis of the density", "program": "our DFT code", "known_error": "In our tests on over 100 crystals, our DFT code's and VASP's mean charges of an element differed by 0.01 e in the median, and by about 0.3 e at most, in perchlorates, where our DFT code's match a calculation with all the electrons."}, "notes": ["Sites are numbered by element in the order of the structure's list, and are given only where an element's atoms differ by 0.05 e or more.", "A Bader charge is not an oxidation state: in a salt it's usually smaller, and in an alloy it also counts how the atoms share the space.", "Our own script averages the atoms' charges, and gives any maximum of the density on a bond between two like atoms of a non-metal or metalloid to those atoms.", "Electrons between the atoms, as in an electride, count as an atom's unless the density has a maximum there.", "The values leave out spin–orbit coupling.", "The remaining notes are on the crystal's structure and ground state.", "Without a U, r²SCAN+rVV10 can turn an insulating sulfide or selenide with moments into a metal, as r²SCAN did GaV₄S₈ in our tests, though most such metals had no gap in HSE06 either.", "r²SCAN+rVV10 can give a metal moments that are too large, or that the real one lacks, and can choose the wrong order."], "caution": "The crystal's structure or ground state is in some doubt; see the notes after the results.", "structure": {"cell": {"a": 7.205, "b": 3.577, "c": 10.526, "beta": 112.66}, "sites": [["Pt", "2e", 0.0767, 0.25, 0.4389], ["Pt", "2e", 0.5032, 0.25, 0.0948], ["V", "2e", 0.2641, 0.25, 0.705], ["Se", "2e", 0.6302, 0.25, 0.8089], ["Se", "2e", 0.674, 0.25, 0.4752], ["Se", "2e", 0.8788, 0.25, 0.1829]], "relaxed_in": "r²SCAN+rVV10", "starting_structure": "a guess, made by putting other elements into a known structure and scaling its cell"}, "values": {"mean_charges_e": {"Pt": -0.26, "V": 1.38, "Se": -0.29}, "charges_of_unlike_sites_e": {"Pt1": -0.3, "Pt2": -0.22, "Se1": -0.22, "Se2": -0.23, "Se3": -0.41}, "mean_basin_volumes_Å3": {"Pt": 19.4, "V": 9.8, "Se": 25.5}}, "ground_state": {"method": "r²SCAN+rVV10", "program": "our DFT code", "energy_above_hull_meV_per_atom": 258, "magnetic_order": "antiferromagnetic"}, "notes_on_the_results": {"notes": ["The remaining notes are on the crystal's structure and ground state.", "The crystal's relaxation moved far from the starting structure."]}, "run_times": {"this_property": ["Our DFT code, r²SCAN+rVV10 single point with Bader charges (24 atoms, 198 k-points, spin-polarised): 2.8 min on 16 vCPUs (Intel Xeon)."]}}